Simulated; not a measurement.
{"material": "amorphous Al₆₅Sc₂₉Si₆ oxide", "family": "silicate, aluminate and oxynitride glasses", "design": {"Al": 65, "Mg": 0, "Sr": 0, "La": 0, "Y": 0, "Sc": 29, "Ta": 0, "Ti": 0, "nitrogen": 0}, "nominal_atomic_percent": {"Al": 25.69, "Sc": 11.46, "Si": 2.37, "O": 60.47}, "method": "One small cell of this glass, which a learned potential quenched from the melt. r²SCAN in the DFT code relaxed the atoms without spin, in a cell whose volume the potential had set, and HSE06 was run on the result. A gap lies between a cell's highest filled and lowest empty levels at Γ, so tail and defect states count. The formation energy is from the elements' crystals and O₂ and N₂ molecules, with no correction. The quench is many orders of magnitude faster than any real melt's, and the glass has no hydrogen or pores, so a deposited film may be denser or lighter. This composition may crystallise or unmix when it is really melted.", "check_against_measurements": "None of these values has been checked against measurements.", "atoms_in_the_cell": {"Al": 20, "O": 49, "Sc": 10, "Si": 2}, "shows_crystalline_order": false, "formation_energy_ev_per_atom": -3.29, "r2scan_gap_ev": 4.321, "hse06_gap_ev": 5.52, "relaxation": {"converged": true, "steps": 9, "energy_change_ev": -0.101, "largest_force_left_ev_per_angstrom": 0.013}, "structure_from_the_learned_potential": {"cubic_cell_side_angstrom": 9.88, "positions_angstrom": {"Al": [[9.757, 2.372, 3.915], [6.859, 1.515, 3.572], [9.308, 9.512, 2.045], [9.106, 0.221, 8.828], [4.233, 0.417, 0.908], [3.139, 4.093, 7.772], [2.888, 4.736, 0.882], [2.389, 7.237, 5.184], [1.048, 7.928, 7.575], [4.625, 7.159, 6.842], [7.79, 8.066, 7.054], [4.52, 4.707, 5.374], [8.206, 4.228, 5.327], [9.794, 6.53, 3.636], [6.743, 6.361, 4.714], [9.59, 9.105, 4.913], [1.883, 4.121, 4.538], [5.572, 2.018, 8.518], [7.65, 1.082, 6.267], [4.394, 2.842, 2.647]], "O": [[9.224, 7.286, 7.708], [6.681, 3.244, 9.113], [8.05, 9.286, 5.735], [4.564, 8.592, 1.142], [1.511, 5.923, 4.21], [6.192, 7.2, 3.325], [8.466, 5.918, 4.603], [1.503, 3.027, 8.138], [8.96, 3.274, 2.383], [3.377, 6.237, 1.596], [5.737, 0.892, 0.047], [6.339, 4.622, 4.988], [2.798, 4.225, 6.047], [6.611, 6.888, 6.475], [9.28, 1.694, 0.036], [4.001, 2.562, 8.086], [1.635, 2.634, 3.428], [1.292, 4.04, 1.184], [1.298, 7.368, 9.326], [2.722, 7.324, 7.012], [8.753, 1.509, 7.485], [3.694, 1.153, 2.446], [8.966, 4.566, 9.858], [0.992, 0.42, 2.15], [5.95, 1.304, 6.869], [9.447, 8.274, 3.352], [6.131, 2.643, 2.459], [4.923, 7.572, 8.581], [0.07, 3.766, 4.984], [0.817, 8.049, 5.703], [8.184, 4.33, 7.079], [0.804, 9.683, 7.997], [4.951, 8.822, 6.289], [3.683, 3.241, 1.118], [3.019, 5.225, 9.108], [4.81, 5.117, 7.192], [7.497, 9.279, 8.298], [7.208, 6.623, 9.489], [7.917, 2.242, 4.839], [0.339, 0.81, 4.678], [3.84, 3.935, 3.88], [9.574, 5.969, 1.97], [7.962, 0.721, 2.468], [3.305, 0.95, 5.851], [2.844, 0.724, 9.757], [5.604, 0.74, 4.443], [4.146, 6.478, 5.07], [2.849, 8.488, 3.952], [8.897, 8.859, 0.469]], "Sc": [[2.298, 0.556, 3.91], [2.352, 1.256, 7.826], [9.239, 6.874, 9.761], [3.244, 7.224, 9.627], [9.391, 3.211, 8.297], [4.318, 7.437, 2.94], [6.679, 5.161, 8.138], [7.502, 2.281, 0.919], [1.807, 1.948, 1.206], [6.323, 8.394, 9.743]], "Si": [[9.632, 4.435, 1.447], [4.868, 0.439, 5.844]]}}, "structure_relaxed_by_dft": {"cubic_cell_side_angstrom": 9.88, "positions_angstrom": {"Al": [[9.753, 2.378, 3.979], [6.862, 1.482, 3.549], [9.326, 9.524, 2.02], [9.102, 0.211, 8.813], [4.201, 0.4, 0.885], [3.169, 4.085, 7.768], [2.883, 4.727, 0.88], [2.412, 7.234, 5.188], [1.049, 7.922, 7.56], [4.639, 7.189, 6.829], [7.787, 8.05, 7.059], [4.529, 4.707, 5.377], [8.207, 4.304, 5.358], [9.815, 6.552, 3.642], [6.729, 6.386, 4.688], [9.61, 9.101, 4.918], [1.893, 4.127, 4.542], [5.559, 2.001, 8.517], [7.663, 1.082, 6.26], [4.402, 2.84, 2.644]], "O": [[9.227, 7.277, 7.709], [6.642, 3.238, 9.128], [8.076, 9.278, 5.747], [4.53, 8.574, 1.126], [1.531, 5.921, 4.194], [6.185, 7.226, 3.303], [8.474, 5.977, 4.622], [1.489, 3.009, 8.126], [8.98, 3.273, 2.426], [3.361, 6.228, 1.596], [5.697, 0.847, 0.009], [6.364, 4.643, 4.973], [2.796, 4.245, 6.052], [6.596, 6.895, 6.463], [9.252, 1.674, 0.033], [3.987, 2.531, 8.079], [1.62, 2.656, 3.459], [1.285, 4.029, 1.168], [1.293, 7.369, 9.31], [2.741, 7.348, 7.01], [8.75, 1.522, 7.486], [3.682, 1.152, 2.434], [8.89, 4.478, 0.043], [1.008, 0.426, 2.157], [5.963, 1.337, 6.845], [9.465, 8.293, 3.342], [6.134, 2.624, 2.449], [4.918, 7.511, 8.592], [0.052, 3.788, 5.032], [0.81, 8.009, 5.691], [8.168, 4.359, 7.117], [0.791, 9.68, 7.965], [4.933, 8.869, 6.339], [3.684, 3.243, 1.126], [3.012, 5.209, 9.107], [4.833, 5.058, 7.197], [7.484, 9.271, 8.289], [7.232, 6.639, 9.454], [7.926, 2.198, 4.817], [0.37, 0.804, 4.702], [3.868, 3.923, 3.892], [9.588, 5.965, 1.977], [7.965, 0.723, 2.423], [3.31, 0.982, 5.832], [2.802, 0.731, 9.759], [5.602, 0.708, 4.42], [4.181, 6.487, 5.075], [2.876, 8.501, 3.966], [8.923, 8.844, 0.45]], "Sc": [[2.309, 0.55, 3.914], [2.332, 1.246, 7.821], [9.245, 6.889, 9.756], [3.227, 7.204, 9.641], [9.388, 3.209, 8.297], [4.32, 7.442, 2.924], [6.648, 5.153, 8.172], [7.543, 2.38, 0.926], [1.824, 1.96, 1.235], [6.291, 8.389, 9.714]], "Si": [[9.638, 4.427, 1.475], [4.867, 0.467, 5.839]]}}, "run_times": ["a learned potential's quench at 7 K/ps in LAMMPS, 4 melts to a run, 4 runs (397 to 400 atoms): 3,712 to 4,148 s each on 4 vCPUs (AMD EPYC).", "a learned potential's quench of 6 small cells in LAMMPS (81 atoms): 359 s on 4 vCPUs (AMD EPYC).", "r²SCAN relaxation, 6 runs (81 atoms): 47 to 76 s each on 16 vCPUs (Intel Xeon).", "r²SCAN single point, 6 runs (81 atoms): 9 to 11 s each on 16 vCPUs (Intel Xeon).", "HSE06 single point, 6 runs (81 atoms): 21 to 34 s each on 16 vCPUs (Intel Xeon)."]}